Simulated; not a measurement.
{"property": "segregation of a dopant, solute or vacancy to a planar fault", "host": "Al3Sc", "host_structure": "L1₂", "fault": "antiphase boundary on (1 1 1), with a shift of 1/2[1 -1 0]", "guest": "Ti on a site of Al", "series": ["Guests on sites of Al at the antiphase boundary on (1 1 1), with a shift of 1/2[1 -1 0] in L1₂ Al3Sc"], "definition": "A segregation energy is that of the cell with the guest at a site, less that with it at the reference, 10.6 Å from the fault's middle. A negative one means that the fault binds the guest.", "method": "r²SCAN, with plane waves and PAW, in a fixed periodic cell of 120 sites, in which the faults lie 24 Å apart and the guest 10.0 Å from its images. The learned potential PET-MAD, which knows no charge, relaxed 15 starts, with the guest or its neighbours pushed off each site. r²SCAN relaxed every atom, from each ideal site, keeping each start's symmetry. The plane waves faded out smoothly about a cutoff of 360 eV, with Gaussian smearing of 0.2 eV, and energies are taken to zero width. It was relaxed on 3×3×1 k-points, and its energy is on 7×7×2. The DFT code's search for lower electronic states ran on each final structure, on the coarser mesh, and included magnetic ones. PBEsol and RPBE repeated the main sites as single points on r²SCAN's structures, at 330 and 330 eV. The structures were scaled by 0.996 for PBEsol and 1.013 for RPBE, which brings the pure host to that functional's own volume. There is no spin–orbit coupling, and no vibration or temperature. Neighbours are listed out to 3.53 Å, or to 1.22 times the nearest one's distance if that is more.", "known_errors": "These segregation energies haven't been checked against measurements. Wider or longer cells, or denser k-meshes, moved the energies of ten substitutional solutes in nonmagnetic elemental metals by 0.005 eV (5%) on average, and at most by 0.02. Larger cells weren't tried in compounds. A search with three times the starts and no symmetry changed one of 13 cases drawn at random, none of them an interstitial, by over 0.01 eV. That was Ni in TiN, by 0.06, which can leave its site in several directions. A metal's expansion is an estimate, corrected by the finer mesh's stress and a guessed stiffness, and can differ by 0.05 Å from its relaxed structure's.", "doubts": ["Some of these results are doubtful; see the notes after them."], "segregation_energy_on_the_site_nearest_the_fault's_middle_eV": {"r2SCAN": -0.039, "PBEsol": -0.149, "RPBE": -0.087}, "agreement": "The methods agree on the sign. They span 0.11, or 120% of their mean size.", "lowest_site_near_the_fault": {"height_ang": -1.1, "segregation_energy_eV": {"r2SCAN": -1.107, "PBEsol": -1.189, "RPBE": -1.05}}, "sites": [{"height_ang": -1.05, "segregation_energy_eV": {"r2SCAN": -0.039, "PBEsol": -0.149, "RPBE": -0.087}, "r2SCAN": {"without_the_guest": {"neighbours_ang": "1 Al at 2.796, 2 Al at 2.881, 1 Sc at 2.891, 2 Al at 2.899, 1 Sc at 2.902, 1 Al at 2.921, 1 Al at 2.966, 1 Sc at 2.985, 1 Al at 2.991, 1 Sc at 3.035", "bader_charge_e": -0.46}, "neighbours_ang": "1 Al at 2.812, 1 Al at 2.840, 2 Al at 2.865, 1 Al at 2.882, 1 Sc at 2.899, 1 Al at 2.914, 1 Sc at 2.930, 1 Al at 2.933, 1 Al at 2.951, 1 Sc at 2.981, 1 Sc at 3.028", "move_off_the_site_ang": 0.06, "bader_charge_e": 0.65, "moment_muB": 1.04, "segregation_on_the_coarser_mesh_eV": -0.066}}, {"height_ang": -1.1, "segregation_energy_eV": {"r2SCAN": -1.107, "PBEsol": -1.189, "RPBE": -1.05}, "r2SCAN": {"without_the_guest": {"neighbours_ang": "1 Al at 2.868, 2 Al at 2.882, 2 Sc at 2.894, 2 Al at 2.898, 2 Al at 2.921, 1 Sc at 2.928, 2 Al at 2.945", "bader_charge_e": -0.26}, "neighbours_ang": "1 Al at 2.733, 2 Al at 2.751, 2 Al at 2.858, 2 Al at 2.873, 2 Sc at 2.965, 2 Al at 3.064, 1 Sc at 3.107", "move_off_the_site_ang": 0.25, "bader_charge_e": 0.76, "moment_muB": 0.61, "segregation_on_the_coarser_mesh_eV": -1.154}}, {"height_ang": -3.53, "segregation_energy_eV": {"r2SCAN": 0.081}, "r2SCAN": {"without_the_guest": {"neighbours_ang": "1 Sc at 2.831, 1 Al at 2.871, 1 Al at 2.881, 2 Sc at 2.888, 1 Sc at 2.891, 2 Al at 2.897, 2 Al at 2.907, 1 Al at 2.945, 1 Al at 2.966", "bader_charge_e": -0.44}, "neighbours_ang": "2 Al at 2.845, 1 Sc at 2.851, 1 Al at 2.881, 3 Al at 2.888, 1 Al at 2.898, 1 Al at 2.917, 1 Sc at 2.918, 2 Sc at 2.944", "move_off_the_site_ang": 0.05, "bader_charge_e": 0.67, "moment_muB": 1.28, "segregation_on_the_coarser_mesh_eV": 0.08}}, {"height_ang": -10.62, "segregation_energy_eV": {"r2SCAN": 0.002}, "r2SCAN": {"without_the_guest": {"neighbours_ang": "1 Sc at 2.883, 6 Al at 2.891, 3 Sc at 2.890, 2 Al at 2.895", "bader_charge_e": -0.42}, "neighbours_ang": "4 Al at 2.858, 4 Al at 2.867, 1 Sc at 2.925, 3 Sc at 2.934", "move_off_the_site_ang": 0.0, "bader_charge_e": 0.69, "moment_muB": 1.29, "segregation_on_the_coarser_mesh_eV": -0.014}}, {"height_ang": -10.63, "role": "the reference", "stands_at_eV": 0.0, "r2SCAN": {"without_the_guest": {"neighbours_ang": "1 Sc at 2.883, 5 Al at 2.890, 3 Sc at 2.890, 3 Al at 2.896", "bader_charge_e": -0.42}, "neighbours_ang": "4 Al at 2.857, 3 Al at 2.866, 1 Al at 2.870, 1 Sc at 2.926, 3 Sc at 2.934", "move_off_the_site_ang": 0.0, "bader_charge_e": 0.69, "moment_muB": 1.29}}], "relaxation_volume_at_the_reference_from_the_cell's_pressure_r2SCAN_ang3": 5.7, "clean_fault_r2SCAN": {"energy_mJ_per_m2": 603, "expansion_along_the_normal_ang": 0.19, "volume_for_each_site_ang3": 17.22}, "perfect_crystal_r2SCAN": {"space_group": "Pm-3m (221)", "unstrained_cell_to_which_the_indices_refer": {"a_ang": 4.087, "b_ang": 4.087, "c_ang": 4.087, "alpha": 90.0, "beta": 90.0, "gamma": 90.0}, "bulk_modulus_at_fixed_shape_and_sites_GPa": 94}, "structures_r2SCAN": {"about": "The atoms are those nearest the guest, in Å from it, with z along the fault's normal.", "cell_ang": [[8.669, -5.005, 0.0], [0.0, 10.01, 0.0], [-1.324, -0.765, 23.814]], "at_a_height_of_-1.05_ang": ["Ti 0.000 0.000 0.000", "Al -1.350 -0.848 2.316", "Al -1.401 2.470 0.004", "Al -2.864 -0.053 -0.043", "Al 2.865 -0.056 -0.079", "Al 1.504 -0.854 2.305", "Sc 1.482 2.484 -0.191", "Al 1.470 -2.516 0.000", "Sc -1.426 -2.554 -0.165", "Al 1.444 0.752 -2.440", "Al 0.047 -1.689 -2.419", "Sc -1.453 0.795 -2.479", "Sc 0.084 1.677 2.520", "Al -2.794 1.670 2.306", "Al 0.099 -3.339 2.322", "Al 2.966 1.654 2.308", "Al 0.001 3.287 -2.472", "Al -2.882 -1.721 -2.465", "Al 2.898 -1.724 -2.475", "Al -4.224 -0.855 2.377", "Sc -4.311 2.465 -0.200", "Al 0.026 4.972 -0.033", "Al -1.365 4.175 2.342", "Al -2.859 3.300 -2.466", "Al 2.914 3.272 -2.478", "Al -1.339 0.809 4.794", "Sc -2.809 -3.358 2.525", "Sc 4.361 0.778 -2.469", "Al 0.030 1.608 -4.831", "Al 1.565 0.813 4.780"], "at_the_reference": ["Ti 0.000 0.000 0.000", "Al 1.434 -2.470 -0.011", "Al -1.433 2.471 0.011", "Al -2.857 0.004 0.012", "Al 2.858 -0.006 -0.010", "Al 0.021 -1.656 -2.339", "Al 1.444 0.809 -2.339", "Al -0.014 1.654 2.341", "Al -1.442 -0.816 2.344", "Sc 1.462 -0.845 2.390", "Sc 1.468 2.540 -0.002", "Sc -1.465 -2.542 -0.002", "Sc -1.460 0.842 -2.402", "Al 0.007 3.325 -2.364", "Al 2.873 1.670 2.370", "Al -2.876 -1.670 -2.364", "Al -0.009 -3.327 2.369", "Al 2.900 -1.673 -2.372", "Al -2.901 1.673 2.376", "Al 0.001 5.004 0.000", "Sc -4.333 2.502 -0.002", "Al -2.884 3.338 -2.363", "Al -4.333 -2.503 0.000", "Al -2.892 -3.325 2.378", "Al 2.889 -3.338 2.364", "Al 2.898 3.324 -2.377", "Al 1.432 0.845 4.732", "Al -0.008 -1.656 4.737", "Al 0.018 1.659 -4.737", "Sc -1.455 4.185 2.360"]}, "notes_on_the_results": {"doubts": ["In PBEsol the largest moments at the main sites are 0.77, 0 and 0 μB, unlike r²SCAN's, so its energies are of another magnetic state."]}, "run_times": ["r²SCAN relaxation of the perfect crystal, in the DFT code (4 atoms): 14 s on 8 vCPUs (AMD EPYC).", "a search of a boundary's structures on the learned potential PET-MAD (40 atoms): 36 s on 16 vCPUs (Intel Xeon).", "r²SCAN relaxation of a fault, with single points of it and of the perfect crystal, in the DFT code (40 atoms): 307 s on 16 vCPUs (AMD EPYC).", "a search of a guest's sites and forms on the learned potential PET-MAD (120 atoms): 104 s on 16 vCPUs (AMD EPYC).", "r²SCAN runs of the wide cell without a guest, in the DFT code, 2 runs (120 atoms): 87 to 313 s each on 16 vCPUs (Intel Xeon, Intel Xeon 6975P-C).", "r²SCAN relaxation and single point of a guest at one site, in the DFT code, 5 runs (120 atoms): 1,440 to 4,427 s each on 16 vCPUs (AMD EPYC 9755, Intel Xeon 6975P-C).", "PBEsol search for the perfect crystal's volume, in the DFT code (4 atoms): 5 s on 8 vCPUs (AMD EPYC).", "PBEsol single points on r²SCAN's structures, in the DFT code, 3 runs (120 atoms): 492 to 997 s each on 16 vCPUs (AMD EPYC 9755, Intel Xeon 6975P-C, Intel Xeon Platinum 8488C).", "RPBE search for the perfect crystal's volume, in the DFT code (4 atoms): 6 s on 8 vCPUs (AMD EPYC).", "RPBE single points on r²SCAN's structures, in the DFT code, 3 runs (120 atoms): 302 to 944 s each on 16 vCPUs (AMD EPYC, Intel Xeon 6975P-C)."]}